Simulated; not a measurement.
{"subject": "Diffusion of the Si vacancy along the coincidence interface of B20 CoSi(001) with Ru(0001)", "series": ["Vacancies, alone or with a guest, diffusing along the coincidence interface of B20 CoSi(001) with Ru(0001), in which the moving element changes", "Diffusion of the Si vacancy along interfaces of CoSi (B20), in which the liner or cap changes"], "method": "Plane-wave PAW r²SCAN, at a cutoff of 510 eV, with no spin–orbit coupling, zero-point energy, tunnelling or entropy. The periodic cell has 180 sites and one defect, 9.8 Å from its images. Its size is fixed, as are the atoms at its second interface, 13.6 Å away through the CoSi and 8.4 Å on the other side. The perfect crystal's cell has 128 sites, and meshes that are about as dense. A learned potential proposed the defect's forms and the hops between them, some of several atoms at once, from 4.5 Å into the CoSi, where heights are negative, to 1.0 Å beyond the interface. An optimiser of ours then relaxed on r²SCAN's forces the forms that might be lowest, and the forms and saddles of the lowest routes, aiming at 0.03 eV/Å, on 4 k-points and with a Gaussian smearing of 0.25 eV. Those runs had no spin. Each relaxed hop was traced from end to end, in steps that move no atom by more than about 1 Å, so a short one may have no points but its ends and its top. No frequencies were calculated. Each energy is a single point on 26 k-points, with a search for lower electronic states, extrapolated from a smearing of 0.15 eV. There the program solves a few k-points and interpolates to the rest, and the search's trials take a coarser mesh. The other methods are such single points on r²SCAN's deciding structures, on 26 k-points, scaled to their own volume of CoSi: PBEsol (390 eV, lengths × 1.0007) and RPBE (390 eV, lengths × 1.0174). Lengths, charges and moments are r²SCAN's. A route is a chain of hops that carries the defect on without end, at least partly along the named direction, and its migration barrier is its highest point over that defect's lowest form. Either element could hop into the vacancy, making antisites near it (up to three in the search's starts), so the defect is any such group that lacks one Si atom, and it travels whole. Routes that need a second vacancy are left out. The clean interface has the crystal's composition, and a strongly bound defect may mean that a real one doesn't. Each migration barrier counts from the lowest state in its own cell, so where the interface binds the mover it can have a higher one than the crystal and still carry more.", "known_errors": "In random cases without a gap, a second search, twice as hard and on another potential, changed the easiest direction's value by 0.03 eV on average (2% of the mean value), and by over 0.1 eV in 4 of 32, and the other direction's by 0.02 eV on average (1% of the mean value), and by over 0.1 eV in 3 of 32. In tests, mostly of metals' grain boundaries, a new search in a cell of about twice the area changed the easiest direction's value by 0.15 eV on average (8% of the mean value), and by over 0.1 eV in 7 of 12, and the other direction's by 0.13 eV on average (6% of the mean value), and by over 0.1 eV in 3 of 11. One ordered boundary or interface at 0 K isn't a real one, which is more disordered and has many routes. ", "lab_check": "This sort missed its lab check, of activation energies along wires' interfaces. Differences between liners or caps were off by 0.39 eV, or 128% of their measured size. Real liners and caps are often amorphous, and ours are crystals.", "clean_interface": {"method": "r²SCAN", "surface_cells_of_wire_and_partner": [5, 15], "angle_between_their_shortest_lattice_vectors_deg": 11.6, "wire_strain_percent": 0, "partner_principal_strains_percent": [2.5, -1.4], "wire_thickness_A": 13.6, "partner_thickness_A": 8.5, "wire_atoms_in_a_full_layer": 20, "wire_atoms_added_at_the_interface": 0, "wires_outer_layers": [{"atoms": 20, "spacing_from_the_partners_first_layer_A": 2.33}], "pairs_across_the_interface": {"Co-Ru": {"shortest_A": 2.32, "within_3.26_A": {"pairs_per_nm2": 27.1, "mean_A": 2.82}}, "Si-Ru": {"shortest_A": 2.28, "within_3.08_A": {"pairs_per_nm2": 25.0, "mean_A": 2.67}}}, "work_of_separation_J_m2": 3.57, "work_of_parting_one_layer_within_the_wire_J_m2": 3.4, "doubts": ["Some of these results are doubtful; see the notes after them."], "found_by": "learned potentials' searches over translations and the number of the wire's formula units, with the lowest forms relaxed in r²SCAN. The orientation and termination were chosen, and the interface was kept sharp.", "notes_on_the_results": {"doubts": ["It has an electronic state 0.23 eV a cell below the one in which it was relaxed."]}}, "doubts": ["Some of these results are doubtful; see the notes after them."], "in_the_perfect_crystal": [{"defect": "the Si vacancy", "searched": {"PET-MAD": {"starts": 277, "forms": 213, "paths": 27}, "r²SCAN": {"forms": 8, "paths": 1}}, "forms": [{"form": "A", "emptiest_Si_site_before_it_was_emptied": {"neighbours_A": {"Co": [2.29, 2.31, 2.31, 2.31, 2.4, 2.4, 2.4], "Si": [2.71, 2.71, 2.71, 2.71, 2.71, 2.71]}, "next_atom_beyond_those_A": 3.59, "Voronoi_volume_A3": 10.6}, "nearest_atom_to_that_site_now_A": 2.31, "over_the_lowest_form_eV": {"r²SCAN": 0.0}}, {"form": "B", "antisites": ["Co on Si, 2.3 Å from the empty site"], "element_of_the_empty_site": "Co", "emptiest_Co_site_before_it_was_emptied": {"neighbours_A": {"Si": [2.29, 2.31, 2.31, 2.31, 2.4, 2.4, 2.4], "Co": [2.7, 2.7, 2.7, 2.7, 2.7, 2.7]}, "next_atom_beyond_those_A": 3.59, "Voronoi_volume_A3": 10.5}, "nearest_atom_to_that_site_now_A": 2.1, "over_the_lowest_form_eV": {"r²SCAN": 0.57}}, {"form": "C", "antisites": ["Co on Si, 2.4 Å from the empty site"], "element_of_the_empty_site": "Co", "emptiest_Co_site_before_it_was_emptied": {"neighbours_A": {"Si": [2.29, 2.31, 2.31, 2.31, 2.4, 2.4, 2.4], "Co": [2.7, 2.7, 2.7, 2.7, 2.7, 2.7]}, "next_atom_beyond_those_A": 3.59, "Voronoi_volume_A3": 10.5}, "nearest_atom_to_that_site_now_A": 2.12, "over_the_lowest_form_eV": {"r²SCAN": 0.61}}, {"form": "D", "antisites": ["Co on Si, 3.6 Å from the empty site"], "element_of_the_empty_site": "Co", "emptiest_Co_site_before_it_was_emptied": {"neighbours_A": {"Si": [2.29, 2.31, 2.31, 2.31, 2.4, 2.4, 2.4], "Co": [2.7, 2.7, 2.7, 2.7, 2.7, 2.7]}, "next_atom_beyond_those_A": 3.59, "Voronoi_volume_A3": 10.5}, "nearest_atom_to_that_site_now_A": 2.19, "over_the_lowest_form_eV": {"r²SCAN": 0.73}}, {"form": "E", "antisites": ["Co on Si, 4.2 Å from the empty site"], "element_of_the_empty_site": "Co", "emptiest_Co_site_before_it_was_emptied": {"neighbours_A": {"Si": [2.29, 2.31, 2.31, 2.31, 2.4, 2.4, 2.4], "Co": [2.7, 2.7, 2.7, 2.7, 2.7, 2.7]}, "next_atom_beyond_those_A": 3.59, "Voronoi_volume_A3": 10.5}, "nearest_atom_to_that_site_now_A": 2.18, "over_the_lowest_form_eV": {"r²SCAN": 0.76}}, {"form": "F", "antisites": ["Co on Si, 4.5 Å from the empty site"], "element_of_the_empty_site": "Co", "emptiest_Co_site_before_it_was_emptied": {"neighbours_A": {"Si": [2.29, 2.31, 2.31, 2.31, 2.4, 2.4, 2.4], "Co": [2.7, 2.7, 2.7, 2.7, 2.7, 2.7]}, "next_atom_beyond_those_A": 3.59, "Voronoi_volume_A3": 10.5}, "nearest_atom_to_that_site_now_A": 2.2, "over_the_lowest_form_eV": {"r²SCAN": 0.79}}, {"form": "G", "antisites": ["Co on Si, 4.1 Å from the empty site"], "element_of_the_empty_site": "Co", "emptiest_Co_site_before_it_was_emptied": {"neighbours_A": {"Si": [2.29, 2.31, 2.31, 2.31, 2.4, 2.4, 2.4], "Co": [2.7, 2.7, 2.7, 2.7, 2.7, 2.7]}, "next_atom_beyond_those_A": 3.59, "Voronoi_volume_A3": 10.5}, "nearest_atom_to_that_site_now_A": 2.24, "over_the_lowest_form_eV": {"r²SCAN": 0.83}}], "main_hops": [{"hop": 1, "between_forms": ["A", "A"], "atoms_that_move_A": [["Si", 2.51]], "Si_at_the_top": {"neighbours_A": {"Co": [2.1, 2.17, 2.21, 2.4, 2.45], "Si": [2.28]}, "next_atom_beyond_those_A": 2.88, "Voronoi_volume_A3": 12.8, "Bader_charge_e": 0.69, "moment_muB": 0.0}, "top_over_its_two_ends_eV": {"r²SCAN": [1.07, 1.07]}, "top_over_the_lowest_form_eV": {"r²SCAN": 1.07}}], "lowest_route_in_any_direction": {"hops_in_a_repeat": 2, "repeat_A": 4.38, "highest_hop": 1, "migration_barrier_eV": {"r²SCAN": 1.07, "PBEsol": 1.03, "RPBE": 0.92}}}], "at_the_interface": [{"defect": "the Si vacancy", "searched": {"PET-MAD": {"starts": 803, "forms": 277, "paths": 914}, "r²SCAN": {"forms": 12, "paths": 6, "further_tops_looked_at": 5}}, "forms": [{"form": "A", "antisites": ["Co on Si, 2.3 Å from the empty site"], "element_of_the_empty_site": "Co", "emptiest_Co_site_before_it_was_emptied": {"height_A": -1.05, "neighbours_A": {"Si": [2.21, 2.29, 2.32, 2.33, 2.4], "Ru": [2.37, 2.67], "Co": [2.54, 2.58, 2.71]}, "next_atom_beyond_those_A": 3.03, "Voronoi_volume_A3": 11.0}, "nearest_atom_to_that_site_now_A": 2.07, "over_the_lowest_form_eV": {"r²SCAN": 0.0}}, {"form": "B", "antisites": ["Co on Si, 2.3 Å from the empty site"], "atoms_between_sites": ["Si"], "element_of_the_empty_site": "Co", "emptiest_Co_site_before_it_was_emptied": {"height_A": -1.01, "neighbours_A": {"Si": [2.26, 2.29, 2.29, 2.3, 2.36], "Ru": [2.32, 2.83, 2.84], "Co": [2.6, 2.62, 2.87]}, "next_atom_beyond_those_A": 3.27, "Voronoi_volume_A3": 11.1}, "nearest_atom_to_that_site_now_A": 1.65, "over_the_lowest_form_eV": {"r²SCAN": 0.27}}, {"form": "C", "antisites": ["Co on Si, 2.3 Å from the empty site"], "element_of_the_empty_site": "Co", "emptiest_Co_site_before_it_was_emptied": {"height_A": -1.01, "neighbours_A": {"Si": [2.26, 2.29, 2.29, 2.3, 2.36], "Ru": [2.32, 2.83, 2.84], "Co": [2.6, 2.62, 2.87]}, "next_atom_beyond_those_A": 3.27, "Voronoi_volume_A3": 11.1}, "nearest_atom_to_that_site_now_A": 2.02, "over_the_lowest_form_eV": {"r²SCAN": 0.29}}, {"form": "D", "antisites": ["Co on Si, 4.8 Å from the empty site"], "atoms_between_sites": ["Co", "Si"], "element_of_the_empty_site": "Co", "emptiest_Co_site_before_it_was_emptied": {"height_A": -1.01, "neighbours_A": {"Si": [2.26, 2.29, 2.29, 2.3, 2.36], "Ru": [2.32, 2.83, 2.84], "Co": [2.6, 2.62, 2.87]}, "next_atom_beyond_those_A": 3.27, "Voronoi_volume_A3": 11.1}, "nearest_atom_to_that_site_now_A": 1.57, "host_atoms_well_off_their_sites": 2, "over_the_lowest_form_eV": {"r²SCAN": 0.33}}, {"form": "E", "antisites": ["Co on Si, 4.8 Å from the empty site"], "element_of_the_empty_site": "Co", "emptiest_Co_site_before_it_was_emptied": {"height_A": -1.01, "neighbours_A": {"Si": [2.26, 2.29, 2.29, 2.3, 2.36], "Ru": [2.32, 2.83, 2.84], "Co": [2.6, 2.62, 2.87]}, "next_atom_beyond_those_A": 3.27, "Voronoi_volume_A3": 11.1}, "nearest_atom_to_that_site_now_A": 1.81, "over_the_lowest_form_eV": {"r²SCAN": 0.36}}, {"form": "F", "emptiest_Si_site_before_it_was_emptied": {"height_A": -1.42, "neighbours_A": {"Co": [2.2, 2.29, 2.32, 2.43, 2.45, 2.78], "Si": [2.5, 2.51], "Ru": [2.75]}, "next_atom_beyond_those_A": 2.87, "Voronoi_volume_A3": 11.5}, "nearest_atom_to_that_site_now_A": 2.03, "over_the_lowest_form_eV": {"r²SCAN": 0.41}}, {"form": "G", "emptiest_Si_site_before_it_was_emptied": {"height_A": -3.9, "neighbours_A": {"Co": [2.29, 2.31, 2.32, 2.37, 2.39, 2.43, 2.44], "Si": [2.69, 2.7, 2.71, 2.73, 2.73, 2.76]}, "next_atom_beyond_those_A": 3.45, "Voronoi_volume_A3": 10.7}, "nearest_atom_to_that_site_now_A": 2.33, "over_the_lowest_form_eV": {"r²SCAN": 0.42}}, {"form": "H", "emptiest_Si_site_before_it_was_emptied": {"height_A": -1.04, "neighbours_A": {"Co": [2.25, 2.29, 2.29, 2.4, 2.47], "Ru": [2.28, 2.72, 2.86], "Si": [2.5, 2.55, 2.67]}, "next_atom_beyond_those_A": 3.34, "Voronoi_volume_A3": 10.9}, "nearest_atom_to_that_site_now_A": 2.09, "over_the_lowest_form_eV": {"r²SCAN": 0.43}}, {"form": "I", "emptiest_Si_site_before_it_was_emptied": {"height_A": -1.72, "neighbours_A": {"Co": [2.22, 2.29, 2.31, 2.35, 2.42, 2.47], "Ru": [2.54], "Si": [2.55, 2.69, 2.77, 2.77, 2.79]}, "next_atom_beyond_those_A": 3.58, "Voronoi_volume_A3": 11.0}, "nearest_atom_to_that_site_now_A": 2.08, "over_the_lowest_form_eV": {"r²SCAN": 0.54}}, {"form": "J", "emptiest_Si_site_before_it_was_emptied": {"height_A": -3.95, "neighbours_A": {"Co": [2.26, 2.28, 2.28, 2.34, 2.41, 2.42, 2.42]}, "next_atom_beyond_those_A": 2.69, "Voronoi_volume_A3": 10.7}, "nearest_atom_to_that_site_now_A": 2.28, "over_the_lowest_form_eV": {"r²SCAN": 0.65}}, {"form": "K", "emptiest_Si_site_before_it_was_emptied": {"height_A": -0.96, "neighbours_A": {"Co": [2.25, 2.31, 2.36, 2.36, 2.46], "Ru": [2.3, 2.76, 2.85], "Si": [2.64, 2.7, 2.77]}, "next_atom_beyond_those_A": 3.41, "Voronoi_volume_A3": 11.5}, "nearest_atom_to_that_site_now_A": 1.62, "over_the_lowest_form_eV": {"r²SCAN": 0.69}}, {"form": "L", "emptiest_Si_site_before_it_was_emptied": {"height_A": -3.15, "neighbours_A": {"Co": [2.26, 2.31, 2.31, 2.32, 2.33, 2.38, 2.42], "Si": [2.64, 2.68, 2.69, 2.69]}, "next_atom_beyond_those_A": 2.96, "Voronoi_volume_A3": 10.6}, "nearest_atom_to_that_site_now_A": 2.23, "over_the_lowest_form_eV": {"r²SCAN": 0.74}}], "main_hops": [{"hop": 1, "between_forms": ["I", "H"], "atoms_that_move_A": [["Si", 2.15]], "Si_at_the_top": {"height_A": -1.25, "neighbours_A": {"Co": [2.11, 2.16]}, "next_atom_beyond_those_A": 2.4, "Voronoi_volume_A3": 13.3, "Bader_charge_e": 0.89, "moment_muB": -0.03}, "top_over_its_two_ends_eV": {"r²SCAN": [0.27, 0.38]}, "top_over_the_lowest_form_eV": {"r²SCAN": 0.81}}, {"hop": 2, "between_forms": ["L", "J"], "atoms_that_move_A": [["Si", 2.46]], "Si_at_the_top": {"height_A": -3.15, "neighbours_A": {"Co": [2.17, 2.18, 2.19, 2.23, 2.4], "Si": [2.6]}, "next_atom_beyond_those_A": 2.77, "Voronoi_volume_A3": 12.4, "Bader_charge_e": 0.71, "moment_muB": -0.04}, "top_over_its_two_ends_eV": {"r²SCAN": [0.37, 0.46]}, "top_over_the_lowest_form_eV": {"r²SCAN": 1.11}}, {"hop": 3, "between_forms": ["K", "L"], "atoms_that_move_A": [["Si", 2.39]], "Si_at_the_top": {"height_A": -1.91, "neighbours_A": {"Co": [2.11, 2.13, 2.27, 2.33, 2.5], "Si": [2.39], "Ru": [2.55]}, "next_atom_beyond_those_A": 2.87, "Voronoi_volume_A3": 11.8, "Bader_charge_e": 0.71, "moment_muB": -0.05}, "top_over_its_two_ends_eV": {"r²SCAN": [0.73, 0.68]}, "top_over_the_lowest_form_eV": {"r²SCAN": 1.42}}, {"hop": 4, "between_forms": ["F", "J"], "atoms_that_move_A": [["Si", 2.62]], "Si_at_the_top": {"height_A": -2.59, "neighbours_A": {"Co": [2.14, 2.19, 2.2, 2.2], "Si": [2.34]}, "next_atom_beyond_those_A": 2.69, "Voronoi_volume_A3": 12.9, "Bader_charge_e": 0.74, "moment_muB": -0.02}, "top_over_its_two_ends_eV": {"r²SCAN": [1.11, 0.87]}, "top_over_the_lowest_form_eV": {"r²SCAN": 1.52}}], "lowest_route_along_[100]": {"hops_in_a_repeat": 6, "repeat_A": {"[100]": 4.38, "[010]": 8.76}, "highest_hop": 4, "migration_barrier_eV": {"r²SCAN": 1.52, "PBEsol": 1.5, "RPBE": 1.3}}, "lowest_route_along_[010]": {"hops_in_a_repeat": 6, "repeat_A": {"[100]": 4.38, "[010]": 8.76}, "highest_hop": 4, "migration_barrier_eV": {"r²SCAN": 1.52, "PBEsol": 1.5, "RPBE": 1.3}}}], "result": {"in the perfect crystal": {"migration_barrier_eV": {"r²SCAN": 1.07, "PBEsol": 1.03, "RPBE": 0.92}}, "along [100]": {"migration_barrier_eV": {"r²SCAN": 1.52, "PBEsol": 1.5, "RPBE": 1.3}}, "along [010]": {"migration_barrier_eV": {"r²SCAN": 1.52, "PBEsol": 1.5, "RPBE": 1.3}}, "segregation_energy_eV_negative_if_bound": {"r²SCAN": -0.9, "PBEsol": -0.86, "RPBE": -0.7}, "easiest_top_over_the_lowest_state_in_the_perfect_crystal_eV": {"r²SCAN": 0.62, "PBEsol": 0.64, "RPBE": 0.6}, "easiest_direction_less_the_perfect_crystal_eV": {"r²SCAN": 0.45, "PBEsol": 0.47, "RPBE": 0.38}, "agreement": "The methods agree on the sign. In r²SCAN, PBEsol and RPBE the migration barrier is higher along the interface. They span 0.09 eV, or 19% of the largest.", "with_the_segregation_energy_counted": {"about": "That difference plus the segregation energy is the change in the activation energy of the flux that this defect carries, while it's dilute and in equilibrium with the perfect crystal. A strongly bound one soon fills its sites, and then gains less. Another defect may carry more.", "easiest_direction_less_the_perfect_crystal_eV": {"r²SCAN": -0.46, "PBEsol": -0.39, "RPBE": -0.32}, "agreement": "The methods agree on the sign. In r²SCAN, PBEsol and RPBE that flux has a lower activation energy along the interface. They span 0.14 eV, or 30% of the largest."}, "log10_rates": {"about": "The common logarithm of (kT/h) exp(−E/kT), per second, with that migration barrier as E. The prefactor is assumed, and entropies and correlation are left out, so it may be off by a few powers of ten. It's for a defect that is already there.", "at_100_C": {"easiest direction": {"r²SCAN": -7.6, "PBEsol": -7.4, "RPBE": -4.7, "spread": 2.9}, "perfect crystal": {"r²SCAN": -1.6, "PBEsol": -1.0, "RPBE": 0.5, "spread": 2.1}}, "at_400_C": {"easiest direction": {"r²SCAN": 1.8, "PBEsol": 1.9, "RPBE": 3.4, "spread": 1.6}, "perfect crystal": {"r²SCAN": 5.1, "PBEsol": 5.4, "RPBE": 6.3, "spread": 1.2}}}}, "structures": {"of": "the Si vacancy, at the interface, relaxed in r²SCAN", "cell_A": [[8.7644, 4.3822, 0.0], [-4.3822, 8.7644, 0.0], [-0.4454, -0.5317, 22.0139]], "interface_at_z_A": 11.01, "symbols": "Co Co Co Co Co Co Co Co Co Co Ru Ru Ru Ru Ru Ru Ru Ru Ru Ru Ru Ru Ru Ru Ru Si Si Si Si Si Si Si Si Si Si Co Co Co Co Co Co Co Co Co Co Co Co Co Co Co Co Co Co Co Co Co Co Co Co Co Co Co Co Co Co Co Co Co Co Co Co Co Co Co Co Co Co Co Co Co Co Co Co Co Co Ru Ru Ru Ru Ru Ru Ru Ru Ru Ru Ru Ru Ru Ru Ru Ru Ru Ru Ru Ru Ru Ru Ru Ru Ru Ru Ru Ru Ru Ru Ru Ru Ru Ru Ru Ru Ru Ru Ru Ru Ru Ru Ru Ru Ru Si Si Si Si Si Si Si Si Si Si Si Si Si Si Si Si Si Si Si Si Si Si Si Si Si Si Si Si Si Si Si Si Si Si Si Si Si Si Si Si Si Si Si Si Si Si Si Si Si", "lowest_form_A": [[6.68, 3.73, 20.37], [-2.05, 3.7, 20.4], [-2.19, 8.23, 20.38], [2.37, 3.61, 20.38], [2.26, 7.99, 20.34], [3.6, 10.25, 21.07], [-0.85, 1.54, 21.2], [-0.76, 5.94, 21.11], [-0.76, 10.26, 21.16], [3.6, 5.9, 21.25], [-1.22, 5.1, 18.37], [-0.61, 2.47, 18.49], [-0.08, -0.17, 18.57], [4.85, 10.35, 18.24], [5.46, 7.74, 18.3], [6.15, 5.04, 18.24], [2.33, 11.25, 18.25], [2.97, 8.65, 18.24], [3.49, 5.97, 18.56], [4.05, 3.34, 18.37], [0.22, 9.46, 18.44], [0.81, 6.86, 18.33], [1.38, 4.23, 18.26], [2.07, 1.66, 18.34], [-1.7, 7.62, 18.25], [1.44, 10.27, 20.3], [5.73, 5.97, 20.32], [-2.85, 5.91, 20.28], [1.26, 1.53, 20.46], [1.52, 5.78, 20.31], [-4.34, 8.02, 21.06], [0.1, 3.7, 20.8], [0.05, 8.06, 20.76], [4.5, 3.64, 21.02], [4.45, 8.05, 20.83], [1.81, 9.84, 0.4], [6.18, 5.49, 0.46], [-2.59, 5.5, 0.41], [1.79, 1.11, 0.5], [1.81, 5.44, 0.43], [-3.85, 7.66, 1.35], [0.55, 3.29, 1.39], [0.54, 7.66, 1.36], [4.94, 3.27, 1.36], [4.93, 7.68, 1.39], [7.11, 4.21, 2.63], [-1.66, 4.24, 2.64], [-1.65, 8.6, 2.64], [2.73, 4.22, 2.64], [2.73, 8.6, 2.62], [3.99, 10.8, 3.55], [-0.4, 2.04, 3.57], [-0.39, 6.41, 3.55], [4.0, 2.03, 3.56], [3.99, 6.42, 3.57], [1.8, 9.89, 4.83], [6.18, 5.5, 4.84], [-2.59, 5.51, 4.83], [1.8, 1.11, 4.84], [1.8, 5.5, 4.84], [-3.85, 7.7, 5.76], [0.55, 3.32, 5.76], [0.54, 7.7, 5.74], [4.92, 3.33, 5.76], [4.91, 7.69, 5.76], [7.13, 4.27, 7.03], [-1.67, 4.24, 7.0], [-1.66, 8.64, 7.02], [2.74, 4.26, 7.05], [2.71, 8.62, 7.02], [3.96, 10.86, 7.93], [-0.37, 2.08, 7.94], [-0.37, 6.41, 7.87], [3.98, 2.04, 7.94], [3.98, 6.42, 7.96], [1.84, 9.87, 9.13], [6.23, 5.45, 9.33], [-2.62, 5.49, 9.14], [1.88, 1.19, 9.3], [1.81, 5.56, 9.35], [-3.74, 7.7, 9.93], [0.45, 3.51, 10.02], [-1.42, 7.8, 9.59], [4.84, 3.16, 10.02], [4.96, 7.7, 10.02], [-2.31, 6.26, 11.81], [-1.7, 3.57, 11.84], [7.57, 5.33, 12.1], [3.82, 11.48, 12.02], [4.46, 8.82, 12.13], [5.11, 6.2, 12.09], [5.67, 3.61, 12.14], [1.84, 9.69, 11.87], [2.37, 7.06, 11.86], [2.98, 4.38, 11.79], [3.47, 1.86, 12.04], [-0.23, 7.91, 11.95], [0.45, 5.27, 12.06], [0.95, 2.62, 12.13], [-2.86, 8.82, 11.94], [-1.23, 5.04, 14.05], [-0.63, 2.45, 14.11], [-0.0, -0.18, 14.12], [4.95, 10.36, 14.1], [5.57, 7.68, 14.17], [6.11, 5.07, 14.26], [2.3, 11.16, 14.11], [2.86, 8.54, 14.07], [3.45, 5.93, 14.1], [4.05, 3.33, 14.12], [0.26, 9.44, 14.03], [0.87, 6.81, 14.09], [1.48, 4.15, 14.17], [2.04, 1.53, 14.22], [-1.78, 7.68, 14.05], [-2.26, 6.2, 16.19], [-1.67, 3.59, 16.26], [7.74, 5.37, 16.27], [3.85, 11.53, 16.18], [4.45, 8.86, 16.16], [4.98, 6.24, 16.26], [5.6, 3.56, 16.22], [1.8, 9.7, 16.2], [2.4, 7.09, 16.25], [3.01, 4.49, 16.27], [3.62, 1.84, 16.24], [-0.22, 7.99, 16.16], [0.32, 5.37, 16.2], [0.91, 2.71, 16.27], [-2.85, 8.81, 16.27], [2.7, 12.09, 0.48], [7.05, 7.74, 0.51], [-1.69, 7.73, 0.47], [2.7, 3.32, 0.52], [2.67, 7.7, 0.5], [4.05, 9.9, 1.25], [-0.35, 1.16, 1.31], [-0.33, 5.53, 1.25], [-0.32, 9.89, 1.27], [4.06, 5.52, 1.32], [1.86, 10.73, 2.68], [6.24, 6.36, 2.7], [-2.52, 6.36, 2.67], [1.86, 1.98, 2.71], [1.85, 6.35, 2.68], [-3.89, 8.56, 3.5], [0.48, 4.18, 3.51], [0.49, 8.55, 3.5], [4.87, 4.17, 3.51], [4.86, 8.56, 3.5], [2.68, 12.13, 4.89], [-1.72, 3.36, 4.89], [-1.7, 7.74, 4.88], [2.68, 3.36, 4.9], [2.67, 7.74, 4.89], [4.04, 9.95, 5.71], [-0.34, 1.19, 5.71], [-0.34, 5.56, 5.69], [-0.32, 9.94, 5.72], [4.04, 5.56, 5.72], [1.85, 10.79, 7.07], [6.23, 6.37, 7.14], [-2.53, 6.43, 7.12], [1.86, 2.01, 7.11], [1.84, 6.4, 7.15], [-3.85, 8.61, 7.9], [0.5, 4.27, 7.87], [0.41, 8.52, 7.96], [4.89, 4.18, 7.94], [4.82, 8.58, 7.88], [2.72, 12.1, 9.69], [-1.69, 3.4, 9.31], [2.65, 3.35, 9.46], [2.65, 7.79, 9.53], [4.03, 9.94, 10.07], [-0.2, 1.22, 10.06], [-0.54, 5.73, 10.04], [-0.17, 9.61, 10.08], [4.04, 5.57, 10.06]], "top_of_the_easiest_route_A": [[6.68, 3.73, 20.37], [-2.05, 3.7, 20.4], [-2.19, 8.23, 20.38], [2.37, 3.61, 20.38], [2.26, 7.99, 20.34], [3.6, 10.25, 21.07], [-0.85, 1.54, 21.2], [-0.76, 5.94, 21.11], [-0.76, 10.26, 21.16], [3.6, 5.9, 21.25], [-1.22, 5.1, 18.37], [-0.61, 2.47, 18.49], [-0.08, -0.17, 18.57], [4.85, 10.35, 18.24], [5.46, 7.74, 18.3], [6.15, 5.04, 18.24], [2.33, 11.25, 18.25], [2.97, 8.65, 18.24], [3.49, 5.97, 18.56], [4.05, 3.34, 18.37], [0.22, 9.46, 18.44], [0.81, 6.86, 18.33], [1.38, 4.23, 18.26], [2.07, 1.66, 18.34], [-1.7, 7.62, 18.25], [1.44, 10.27, 20.3], [5.73, 5.97, 20.32], [-2.85, 5.91, 20.28], [1.26, 1.53, 20.46], [1.52, 5.78, 20.31], [-4.34, 8.02, 21.06], [0.1, 3.7, 20.8], [0.05, 8.06, 20.76], [4.5, 3.64, 21.02], [4.45, 8.05, 20.83], [1.82, 9.83, 0.4], [6.19, 5.48, 0.45], [-2.58, 5.5, 0.4], [1.79, 1.11, 0.5], [1.81, 5.44, 0.42], [-3.84, 7.65, 1.34], [0.56, 3.28, 1.38], [0.55, 7.65, 1.35], [4.96, 3.26, 1.35], [4.94, 7.66, 1.37], [7.13, 4.19, 2.62], [-1.63, 4.22, 2.61], [-1.63, 8.57, 2.62], [2.74, 4.2, 2.63], [2.74, 8.59, 2.61], [4.01, 10.78, 3.54], [-0.38, 2.02, 3.54], [-0.38, 6.39, 3.54], [4.02, 2.01, 3.53], [4.0, 6.39, 3.55], [1.84, 9.86, 4.81], [6.2, 5.47, 4.81], [-2.58, 5.46, 4.76], [1.81, 1.09, 4.8], [1.8, 5.47, 4.82], [-3.83, 7.69, 5.75], [0.55, 3.28, 5.73], [0.57, 7.67, 5.71], [4.93, 3.28, 5.73], [4.94, 7.66, 5.73], [7.11, 4.22, 6.98], [-1.65, 4.15, 7.01], [-1.63, 8.67, 6.92], [2.78, 4.2, 7.01], [2.77, 8.61, 6.99], [3.98, 10.83, 7.97], [-0.36, 2.02, 7.92], [-0.26, 6.37, 7.88], [4.0, 1.97, 7.93], [4.03, 6.36, 7.9], [1.84, 9.81, 9.14], [6.25, 5.36, 9.31], [-2.69, 5.3, 9.33], [1.92, 1.04, 9.18], [1.85, 5.42, 9.19], [-3.74, 7.68, 9.94], [0.46, 3.45, 10.0], [0.71, 7.53, 9.99], [4.84, 3.1, 10.02], [4.91, 7.58, 10.04], [-2.32, 6.26, 11.93], [-1.73, 3.62, 11.75], [7.56, 5.34, 12.08], [3.83, 11.49, 12.05], [4.47, 8.82, 12.13], [5.08, 6.21, 12.11], [5.66, 3.63, 12.14], [1.82, 9.71, 11.87], [2.43, 7.1, 11.93], [2.96, 4.4, 11.78], [3.48, 1.85, 12.04], [-0.3, 8.0, 12.07], [0.45, 5.34, 12.0], [0.94, 2.65, 12.14], [-2.88, 8.82, 11.98], [-1.21, 5.06, 14.05], [-0.64, 2.46, 14.11], [-0.02, -0.16, 14.13], [4.94, 10.36, 14.12], [5.57, 7.68, 14.18], [6.1, 5.08, 14.26], [2.29, 11.18, 14.12], [2.86, 8.55, 14.07], [3.44, 5.94, 14.11], [4.04, 3.34, 14.11], [0.24, 9.48, 14.07], [0.85, 6.84, 14.1], [1.46, 4.18, 14.14], [2.03, 1.55, 14.22], [-1.82, 7.7, 14.12], [-2.26, 6.2, 16.2], [-1.67, 3.6, 16.26], [7.73, 5.38, 16.28], [3.85, 11.54, 16.19], [4.44, 8.86, 16.16], [4.98, 6.25, 16.26], [5.59, 3.57, 16.22], [1.8, 9.71, 16.21], [2.4, 7.1, 16.26], [3.0, 4.5, 16.27], [3.61, 1.85, 16.24], [-0.22, 8.0, 16.18], [0.32, 5.38, 16.2], [0.9, 2.72, 16.27], [-2.86, 8.83, 16.28], [2.7, 12.08, 0.47], [7.06, 7.74, 0.5], [-1.68, 7.73, 0.46], [2.7, 3.31, 0.51], [2.67, 7.69, 0.49], [4.06, 9.89, 1.24], [-0.34, 1.15, 1.3], [-0.32, 5.52, 1.24], [-0.31, 9.88, 1.26], [4.07, 5.51, 1.31], [1.88, 10.71, 2.66], [6.25, 6.35, 2.68], [-2.51, 6.35, 2.65], [1.87, 1.96, 2.69], [1.86, 6.34, 2.68], [-3.88, 8.53, 3.49], [0.49, 4.16, 3.5], [0.5, 8.53, 3.49], [4.89, 4.14, 3.49], [4.87, 8.54, 3.48], [2.7, 12.09, 4.87], [-1.7, 3.34, 4.88], [-1.72, 7.67, 4.9], [2.69, 3.34, 4.87], [2.7, 7.73, 4.86], [4.14, 9.95, 5.74], [-0.33, 1.15, 5.66], [-0.39, 5.55, 5.71], [-0.28, 9.91, 5.65], [4.06, 5.51, 5.68], [1.88, 10.75, 7.07], [6.24, 6.32, 7.1], [-2.23, 7.18, 8.42], [1.88, 1.99, 7.07], [1.9, 6.35, 7.06], [-3.97, 8.63, 7.84], [0.5, 4.18, 7.83], [0.48, 8.5, 7.86], [4.9, 4.11, 7.92], [4.9, 8.57, 7.83], [2.73, 12.03, 9.75], [-1.71, 3.24, 9.3], [2.66, 3.25, 9.46], [2.78, 7.71, 9.32], [3.95, 9.88, 10.1], [-0.13, 1.16, 10.06], [-0.58, 5.59, 9.97], [-0.3, 9.58, 10.02], [4.06, 5.46, 10.02]]}, "notes_on_the_results": {"doubts": ["For the Si vacancy, at the interface: in r²SCAN, the cell without the defect is magnetic, which may be an artefact.", "For the Si vacancy, at the interface: the final single point at its lowest form is magnetic, which lowers it by 0.67 eV in r²SCAN and 0.06 eV in RPBE, and it wasn't relaxed in that state.", "For the Si vacancy, at the interface: the final single point at its highest point along [100] is magnetic, which lowers it by 0.51 eV in r²SCAN, and it wasn't relaxed in that state.", "For the Si vacancy, at the interface: the final single point at its highest point along [010] is magnetic, which lowers it by 0.51 eV in r²SCAN, and it wasn't relaxed in that state.", "For the Si vacancy, in the perfect crystal: the final single point at its lowest form is magnetic, which lowers it by 0.19 eV in r²SCAN, and it wasn't relaxed in that state.", "For the Si vacancy, in the perfect crystal: the final single point at its highest point in any direction is magnetic, which lowers it by 0.16 eV in r²SCAN, and it wasn't relaxed in that state.", "r²SCAN gives CoSi moments here that are probably that functional's error, and which have moved its values at such interfaces by up to about 30%. So the other methods are the better guide."]}, "run_times": ["search for forms and paths on the learned potential PET-MAD (179 atoms): 13,493 s on 16 vCPUs (AMD EPYC).", "r²SCAN relaxations of forms, paths and saddles in the DFT code, 18 runs (179 atoms): 163 to 2,235 s each on 16 vCPUs (AMD EPYC, Intel Xeon).", "search for forms and paths on the learned potential PET-MAD, 8 runs (127 to 179 atoms): 2 to 2,018 s each on 8 vCPUs (AMD EPYC, Intel Xeon).", "r²SCAN single point, with a search for lower electronic states, in the DFT code, in which at least one calculation stopped for want of memory, 16 runs (179 atoms): 1,954 to 15,642 s each on 16 vCPUs (AMD EPYC, Intel Xeon, Intel Xeon 6975P-C).", "r²SCAN single point, with a search for lower electronic states, in the DFT code, 6 runs (179 atoms): 10,760 to 15,654 s each on 32 vCPUs (AMD EPYC 9755).", "r²SCAN single point, with a search for lower electronic states, in the DFT code, 20 runs (127 to 180 atoms): 32 to 255 s each on one H200.", "PBEsol stresses of the perfect crystal, for its lattice, in the DFT code (8 atoms): 11 s on 16 vCPUs (AMD EPYC).", "PBEsol single point, with a search for lower electronic states, in the DFT code, 3 runs (179 to 180 atoms): 28 to 43 s each on one H100.", "RPBE stresses of the perfect crystal, for its lattice, in the DFT code (8 atoms): 11 s on 16 vCPUs (AMD EPYC).", "RPBE single point, with a search for lower electronic states, in the DFT code, 2 runs (179 atoms): 43 to 54 s each on one H100.", "RPBE single point, with a search for lower electronic states, in the DFT code, 4 runs (127 to 180 atoms): 20 to 43 s each on one H200.", "r²SCAN relaxations of forms, paths and saddles in the DFT code, 6 runs (127 atoms): 252 to 568 s each on 8 vCPUs (AMD EPYC).", "PBEsol single point, with a search for lower electronic states, in the DFT code, 3 runs (127 to 128 atoms): 24 to 32 s each on one H200."]}